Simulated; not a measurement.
{"formula": "PtGeTe", "space_group": "Pbca", "property": "orbital make-up of the electronic states", "method": {"name": "r²SCAN, with Löwdin's projections of the states", "program": "our DFT code", "known_error": "In our tests on 61 crystals, our DFT code and VASP agreed within 0.05 eV on a centre and 1 point on a share nine times in ten, but another choice of orbitals often changes a share by 10 to 60% of itself, and typically moves a centre by 0.1 eV, or by 0.3 for an early metal's d and 0.7 for a metal's p."}, "notes": ["Our DFT code projects the states on free atoms' orbitals, made orthogonal by Löwdin's method, and our own script averages over energy, so counts and shares are approximate.", "A shell's centre is the mean energy of the middle 80% of its filled states, over all its element's atoms, and its marks are the means around their 10% and 90% points. Its count includes its share of the bonds, so a formally empty shell has one too.", "Energies are from the valence-band top, and states are counted down to −12 eV, or −17 for Ge 4s, Ge 4p, Te 5s and Te 5p. A shell may have gaps between its marks, so its centre is a mean and needn't be a level. Weight in a distant band can pull a mark far out, and the centre too.", "The shares of the highest filled and the lowest empty state are means over any states that are degenerate with them. Those within 0.3 eV can differ, since a flatter band nearby can outweigh that state.", "The rest of the states lies in shells that aren't named, such as most elements' outer s, or in no orbital, as between the atoms. Most metals' empty p shells aren't projected on, so their neighbours' counts and shares take in part of that weight.", "These states are calculated without spin–orbit coupling, which would split Pt 5d and Te 5p."], "caution": "The crystal's structure or ground state is in some doubt; see the notes after the results.", "values": {"filled_shells": {"Pt 5d": {"electrons_per_atom": 8.8, "centre_eV": -4.0, "lower_mark_eV": -5.9, "upper_mark_eV": -2.4}, "Ge 4s": {"electrons_per_atom": 1.5, "centre_eV": -8.61, "lower_mark_eV": -11.1, "upper_mark_eV": -3.4}, "Ge 4p": {"electrons_per_atom": 2.6, "centre_eV": -3.63, "lower_mark_eV": -8.2, "upper_mark_eV": -1.0}, "Te 5s": {"electrons_per_atom": 1.8, "centre_eV": -11.87, "lower_mark_eV": -13.2, "upper_mark_eV": -6.0}, "Te 5p": {"electrons_per_atom": 4.1, "centre_eV": -3.64, "lower_mark_eV": -6.8, "upper_mark_eV": -0.9}}, "shares_within_0.3_eV_of_the_valence_band_top_percent": {"Te 5p": 53, "Ge 4p": 25, "Pt 5d": 11, "Ge 4s": 2, "Te 5s": 2, "the rest": 7}, "shares_within_0.3_eV_of_the_conduction_band_bottom_percent": {"Pt 5d": 36, "Te 5p": 28, "Ge 4s": 16, "Ge 4p": 9, "Te 5s": 4, "the rest": 6}, "shares_of_the_highest_filled_state_percent": {"Te 5p": 56, "Ge 4p": 22, "Pt 5d": 11, "Ge 4s": 3, "Te 5s": 1, "the rest": 7}, "shares_of_the_lowest_empty_state_percent": {"Pt 5d": 41, "Te 5p": 29, "Ge 4s": 16, "Te 5s": 4, "Ge 4p": 3, "the rest": 6}}, "structure": {"cell": {"a": 6.292, "b": 6.395, "c": 12.688}, "sites": [["Pt", "8c", 0.0161, 0.182, 0.1189], ["Ge", "8c", 0.1322, 0.6739, 0.5625], ["Te", "8c", 0.1188, 0.0729, 0.3238]], "relaxed_in": "r²SCAN", "starting_structure": "a guess, made by putting other elements into another crystal's structure, and relaxing or resizing it with learned potentials"}, "ground_state": {"method": "r²SCAN", "program": "our DFT code", "energy_above_hull_meV_per_atom": 0, "magnetic_order": "none"}, "notes_on_the_results": {"notes": ["The remaining notes are on the crystal's structure and ground state.", "Only estimates put some other structures of this formula higher, so one may still be lower. They rest on stored DFT results in our DFT code's r²SCAN+rVV10, shifted by a fit to the scale of our DFT code's r²SCAN. Only the shift depends on structures that a learned potential relaxed.", "The ground state's band edges weren't searched for again with spin–orbit coupling, so its gap with that may be too wide.", "Without spin–orbit coupling, a narrow gap in r²SCAN of a compound of Sb, Te, Hg or Tl can be too wide as well as too narrow."]}, "run_times": {"this_property": ["Our DFT code, r²SCAN single point with density of states (24 atoms, 75 k-points, 405-point k-mesh for the density of states): 49 s on 16 vCPUs (AMD EPYC)."]}}